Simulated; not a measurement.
{"property": "ideal tensile strength", "host": "HfC", "host_structure": "rock-salt", "load": "tension along [1 1 1]", "series": ["Ideal strengths of rock-salt HfC", "The ideal strength of rock-salt crystals in tension along [1 1 1]"], "definition": "The crystal is stretched along [1 1 1], which is z, with its atoms and the other five stresses relaxed. The x axis is along [1 -1 0]. The ideal strength is the first peak of the true stress against the engineering strain, along a path that keeps the cell's periodicity and the symmetry that the load leaves. It is an upper bound for a crystal with no defects, and real ones usually fail far below it.", "method": "r²SCAN, PBEsol and RPBE each relaxed the crystal and followed its own path, in VASP 6.6.1 (a patched build), in a cell of 2 atoms with 5,832 k-points and Methfessel–Paxton smearing of 0.2 eV. All values are from plane waves to 600 eV and the PAW datasets Hf_sv_GW and C_GW_new. Stresses were corrected for the basis's Pulay stress. An optimiser of ours relaxed whatever the load's symmetry leaves free, until what was left should change the stress by about 1% or 0.02 GPa, though a point, even the peak, can be some 6% high where the crystal is about to give way. The highest point was then nudged, within that symmetry, and relaxed again more tightly. A fall of under 2% or 0.12 GPa isn't counted as a peak. The peak is the highest calculated point, so its strain can be off by half a step, and its stress can be about 2% low. The runs had no spin, and at the highest stress a start from parallel moments found no lower state. r²SCAN's path was tested near its highest stress, and further back if it was unstable there. The test took the phonons by finite displacements (Phonopy), at the 16 wavevectors of a supercell of 32 atoms with 160 k-points, and long waves in every direction from the elastic constants under that stress. It misses instabilities at other wavevectors, and any that has healed by that strain. Wavevectors are in the conventional cell's reciprocal vectors. There is no spin–orbit coupling, zero-point motion or temperature.", "known_errors": "On the cases calculated so far, the main method missed its check against published measurements, most of them taken from abstracts or at second hand: the limit in tension should be at least the strength of the best whiskers, nanowires and sheets, and was 2.4 times that at the median of 31 axes. But it was over 10% below in 5, mostly fcc metals along [1 1 0], whose measurements are themselves doubtful. Over all, the order was right in 84% of the pairs whose measurements differ by over 30%. In a sample of cases, a finer k-mesh with less smearing moved most peaks by under 1%, but several metals' by up to 7%. Where a curve pauses, the mesh can also decide whether that pause counts as the first peak, and so change the value severalfold. Single points in a second code, our DFT code, on the same structures gave most peak stresses within 2%, and all over 1 GPa within 6%. A metal's first slope is less certain than its peak. ", "peak_stress_GPa": {"r2SCAN": 87.2, "PBEsol": 84.1, "RPBE": 76.7}, "agreement": "The methods span 10.5 GPa, or 13% of their mean size.", "strain_at_the_peak_percent": {"r2SCAN": 35.0, "PBEsol": 35.0, "RPBE": 35.0}, "how_the_path_ends": {"r2SCAN, PBEsol and RPBE": "The stress passes through a smooth peak."}, "earlier_instability": "In r²SCAN the path becomes unstable at about 16.3% strain and 63.5 GPa, which is 73% of its highest stress, by a soft phonon at q = (0, 0.5, -0.5). Beyond that the crystal would leave this path. It may fail there, or turn into a less symmetric form that carries more, which wasn't followed.", "peak_stress_over_modulus_under_this_load_r2SCAN": 0.193, "unstrained_crystal": {"space_group": "Fm-3m (225)", "conventional_cell_to_which_the_indices_refer": {"r2SCAN": {"a_ang": 4.641}, "PBEsol": {"a_ang": 4.613}, "RPBE": {"a_ang": 4.681}}, "modulus_under_this_load_from_the_elastic_constants_r2SCAN_GPa": 451, "the_same_from_a_parabola_through_the_path's_first_three_points_r2SCAN_GPa": 451, "structure_r2SCAN": {"cell_ang": [[-1.641, -0.947, 2.679], [1.641, -0.947, 2.679], [0.0, 1.895, 2.679]], "atoms_ang": ["Hf 0.000 0.000 0.000", "C 0.000 0.000 4.019"]}}, "path_r2SCAN": {"columns": ["strain_percent", "stress_GPa", "energy_meV_per_atom", "volume_change_percent", "strain_along_x_percent", "strain_along_y_percent", "the_Hf–C_bond_that_stretches_most_ang"], "rows": ["0.0 | 0.0 | 0.0 | 0.0 | 0.0 | 0.0 | 2.32", "1.0 | 4.51 | 1.7 | 0.6 | -0.2 | -0.2 | 2.325", "2.5 | 11.3 | 10.9 | 1.5 | -0.5 | -0.5 | 2.333", "5.0 | 22.3 | 43.3 | 3.2 | -0.9 | -0.9 | 2.347", "7.5 | 32.9 | 96.0 | 4.9 | -1.2 | -1.2 | 2.362", "10.0 | 42.7 | 167.8 | 6.7 | -1.5 | -1.5 | 2.378", "12.5 | 51.8 | 257.0 | 8.5 | -1.8 | -1.8 | 2.395", "15.0 | 59.8 | 361.8 | 10.4 | -2.0 | -2.0 | 2.412", "17.5 | 66.7 | 480.0 | 12.2 | -2.3 | -2.3 | 2.43", "20.0 | 72.2 | 608.9 | 13.9 | -2.6 | -2.6 | 2.448", "22.5 | 76.9 | 746.6 | 15.5 | -2.9 | -2.9 | 2.465", "25.0 | 80.6 | 891.0 | 17.2 | -3.2 | -3.2 | 2.484", "27.5 | 83.5 | 1040.7 | 18.9 | -3.4 | -3.4 | 2.503", "30.0 | 85.5 | 1194.0 | 20.6 | -3.7 | -3.7 | 2.523", "32.5 | 86.8 | 1349.3 | 22.2 | -4.0 | -4.0 | 2.542", "35.0 | 87.2 | 1505.3 | 23.6 | -4.3 | -4.3 | 2.561", "37.5 | 86.8 | 1660.0 | 25.0 | -4.7 | -4.7 | 2.58", "40.0 | 85.4 | 1812.0 | 26.0 | -5.1 | -5.1 | 2.598"]}, "tests_of_stability_r2SCAN": {"columns": ["strain_percent", "lowest_phonon", "stiffness_of_the_softest_long_wave_GPa"], "rows": ["12.5 | 1.87 THz at q = (0, 0.5, -0.5) | 87.4", "15.0 | 1.07 THz at q = (0, 0.5, -0.5) | 62.1", "17.5 | 1.00i THz at q = (0, 0.5, -0.5) | 36.5", "20.0 | 1.69i THz at q = (0, 0.5, -0.5) | 13.5", "30.0 | 2.98i THz at q = (0, 0.5, -0.5) | -72.7"]}, "path_PBEsol_strain_percent_and_stress_GPa": "0.0 0.01; 1.0 4.22; 2.5 10.6; 5.0 21.0; 7.5 31.0; 10.0 40.3; 12.5 48.9; 15.0 56.5; 17.5 62.8; 20.0 68.4; 22.5 73.0; 25.0 76.8; 27.5 79.9; 30.0 82.1; 32.5 83.5; 35.0 84.1; 37.5 83.7; 40.0 81.2", "path_RPBE_strain_percent_and_stress_GPa": "0.0 0.0; 1.0 4.06; 2.5 10.1; 5.0 20.0; 7.5 29.3; 10.0 38.1; 12.5 46.1; 15.0 53.0; 17.5 58.8; 20.0 63.7; 22.5 67.7; 25.0 71.0; 27.5 73.5; 30.0 75.3; 32.5 76.4; 35.0 76.7; 37.5 76.4; 40.0 74.9", "at_the_highest_stress_r2SCAN": {"space_group": "R-3m (166)", "stresses_xx_yy_zz_yz_xz_xy_GPa_tension_positive": [-0.02, -0.02, 87.2, 0.0, 0.0, 0.0], "bonds_in_the_cell_with_their_lengths_unstrained_and_here_ang": ["6 Hf–C: 2.32 to 2.56"], "structure": {"cell_ang": [[-1.57, -0.906, 3.617], [1.57, -0.906, 3.617], [0.0, 1.813, 3.617]], "atoms_ang": ["Hf 0.000 0.000 0.000", "C 0.000 0.000 5.426"]}}, "run_times": ["r²SCAN relaxation of the crystal, in VASP (2 atoms): 259 s on 16 vCPUs (AMD EPYC).", "r²SCAN relaxations along the path, in VASP (2 atoms): 1,015 s on 16 vCPUs (AMD EPYC).", "r²SCAN single point at the peak, and a trial of moments, in VASP (2 atoms): 142 s on 16 vCPUs (Intel Xeon).", "r²SCAN phonons and stiffness of the unstrained crystal, in VASP (32 atoms): 1,386 s on 32 vCPUs (AMD EPYC).", "r²SCAN phonons and stiffness of the strained crystal, in VASP, 5 runs (32 atoms): 1,234 to 2,583 s each on 32 vCPUs (AMD EPYC, Intel Xeon).", "PBEsol relaxation of the crystal, in VASP (2 atoms): 28 s on 16 vCPUs (Intel Xeon).", "PBEsol relaxations along the path, in VASP (2 atoms): 724 s on 16 vCPUs (AMD EPYC).", "RPBE relaxation of the crystal, in VASP (2 atoms): 29 s on 16 vCPUs (AMD EPYC).", "RPBE relaxations along the path, in VASP (2 atoms): 610 s on 16 vCPUs (AMD EPYC)."]}